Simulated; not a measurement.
{"series": "Adsorption of MoCl5 on monoclinic HfO₂(001)", "what_changes": "how the surface is ended", "about": "These values are gathered from the members' own records, and the series may have further members that aren't given here. A pair of members is compared in the methods that have both. The methods disagree on it if two put it in opposite orders, each by more than any stated margin, and it's otherwise too close to tell if one is within that margin. Signs are counted likewise. A percentage is null where the mean size is within the margin. Agreement between methods doesn't show that they're right.", "quantities": [{"quantity": "adsorption energy, in eV", "methods_and_checks": ["Plane-wave PAW DFT, with one adsorbate in a periodic slab's cell. A learned potential proposed the poses, r²SCAN+rVV10 relaxed the best, and the other functionals took its lowest structure, which they relaxed again on metals and left as it was elsewhere, so another form may be lower in them. Each value is for the lowest structure found in which the adsorbate stays whole, counted from the clean slab and the free adsorbate, and is negative for binding. A member that reacted in every start, or in effect in its lowest structure, is missing. Reactions weren't searched for and no barrier was calculated, so a member with no remark on a lower product may be only metastable too. Members can also differ in their cell, as each one's coverage shows, and unlike surfaces in their slab's thickness and in how fully they're ended."], "members": [{"member": "bare monoclinic HfO₂(001)", "note": "0.9 per nm²; Mo bonded to the surface's O at 1.78 Å; counted from a metastable form of the clean slab; its class is unchecked against measurements", "r²SCAN+rVV10": -3.83, "rev-vdW-DF2": -3.12, "RPBE-D3": -2.62, "HSE06-D3": -3.98, "ωB97M-V": -4.03}, {"member": "fluorinated monoclinic HfO₂(001), with 7.6 bridging F per nm²", "note": "0.9 per nm²; Mo bonded to the surface's O at 1.94 Å; counted from a metastable form of the clean slab; its class is unchecked against measurements", "r²SCAN+rVV10": -1.78, "rev-vdW-DF2": -1.32, "RPBE-D3": -0.92, "HSE06-D3": -1.88, "ωB97M-V": -1.99}, {"member": "aminated monoclinic HfO₂(001), with 3.8 bridging NH₂ and 3.8 bridging OH per nm²", "note": "0.9 per nm²; Mo bonded to the surface's O at 1.94 Å, hydrogen-bonded, with 1 Mo–Cl bond much stretched; counted from a metastable form of the clean slab; its class is unchecked against measurements; its own record has a doubt", "r²SCAN+rVV10": -1.97, "rev-vdW-DF2": -1.55, "RPBE-D3": -1.37, "HSE06-D3": -2.19, "ωB97M-V": -2.19}, {"member": "hydroxylated monoclinic HfO₂(001), with 7.6 bridging OH per nm²", "note": "0.9 per nm²; Mo bonded to the surface's O at 1.79 Å, hydrogen-bonded, with 1 Mo–Cl bond much stretched, with 1 O–H bond of the slab opened; its class is unchecked against measurements; its own record has a doubt", "r²SCAN+rVV10": -2.64, "rev-vdW-DF2": -2.19, "RPBE-D3": -2.17, "HSE06-D3": -2.94, "ωB97M-V": -2.87}], "agreement": {"margin": 0.05, "all methods": {"on_each_member's_sign": {"agree": 4, "disagree": 0}, "on_each_pair's_order": {"agree": 6, "disagree": 0}}, "rev-vdW-DF2 against r²SCAN+rVV10": {"on_each_member's_sign": {"agree": 4, "disagree": 0}, "on_each_pair's_order": {"agree": 6, "disagree": 0}, "mean_difference": 0.51, "mean_absolute_difference_as_percent_of_the_mean_size": 20.0, "mean_absolute_difference_in_changes_between_members_as_percent_of_their_mean_size": 12.9}, "RPBE-D3 against r²SCAN+rVV10": {"on_each_member's_sign": {"agree": 4, "disagree": 0}, "on_each_pair's_order": {"agree": 6, "disagree": 0}, "mean_difference": 0.785, "mean_absolute_difference_as_percent_of_the_mean_size": 30.7, "mean_absolute_difference_in_changes_between_members_as_percent_of_their_mean_size": 36.4}, "HSE06-D3 against r²SCAN+rVV10": {"on_each_member's_sign": {"agree": 4, "disagree": 0}, "on_each_pair's_order": {"agree": 6, "disagree": 0}, "mean_difference": -0.192, "mean_absolute_difference_as_percent_of_the_mean_size": 7.5, "mean_absolute_difference_in_changes_between_members_as_percent_of_their_mean_size": 9.8}, "ωB97M-V against r²SCAN+rVV10": {"on_each_member's_sign": {"agree": 4, "disagree": 0}, "on_each_pair's_order": {"agree": 6, "disagree": 0}, "mean_difference": -0.215, "mean_absolute_difference_as_percent_of_the_mean_size": 8.4, "mean_absolute_difference_in_changes_between_members_as_percent_of_their_mean_size": 1.5}}}]}